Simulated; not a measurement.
{"material": "amorphous As₂₆Si₂₀S₅₄", "family": "chalcogenide glasses", "design": {"Ge": 0, "As": 26, "Sb": 0, "Si": 20, "Ga": 0, "chalcogens": {"S": 100}}, "nominal_atomic_percent": {"As": 26, "Si": 20, "S": 54.0}, "method": "One small cell of this glass, which a learned potential quenched from the melt. r²SCAN-D3 in the DFT code relaxed the atoms without spin, in a cell whose volume the potential had set, and HSE06 was run on the result. A gap lies between a cell's highest filled and lowest empty levels at Γ. The gap without tail states leaves about four orbitals per hundred atoms out of each band. The formation energy is from the elements' crystals, with no correction. The quench is many orders of magnitude faster than any real melt's, and the glass has no hydrogen or pores, so a deposited film may be denser or lighter. This composition may crystallise or unmix when it is really melted. In tests r²SCAN-D3 lowered the potential's resting cells by 20 to 75 meV/atom, so the potential's structures are approximate.", "check_against_measurements": "None of these values has been checked against measurements.", "atoms_in_the_cell": {"As": 22, "S": 44, "Si": 16}, "shows_crystalline_order": false, "formation_energy_ev_per_atom": -0.357, "r2scan_gap_ev": 1.783, "r2scan_gap_without_tail_states_ev": 2.185, "hse06_gap_ev": 2.297, "hse06_gap_without_tail_states_ev": 2.704, "relaxation": {"converged": true, "steps": 28, "energy_change_ev": -1.979, "largest_force_left_ev_per_angstrom": 0.039}, "structure_from_the_learned_potential": {"cubic_cell_side_angstrom": 13.499, "positions_angstrom": {"As": [[0.235, 11.496, 4.94], [11.555, 0.733, 5.906], [9.252, 3.275, 0.859], [4.077, 3.576, 7.362], [11.401, 4.429, 1.481], [7.998, 4.91, 2.231], [0.241, 0.53, 4.827], [9.349, 6.055, 6.755], [13.401, 6.631, 6.703], [9.141, 9.063, 6.406], [10.095, 7.415, 0.948], [10.125, 5.959, 2.976], [12.08, 2.7, 7.46], [7.901, 6.435, 0.289], [10.617, 2.145, 4.01], [11.316, 5.999, 8.297], [0.0, 12.326, 8.457], [8.838, 5.605, 9.126], [8.03, 0.059, 2.564], [8.765, 4.602, 12.322], [3.49, 5.734, 8.373], [0.629, 12.516, 10.954]], "S": [[2.033, 13.046, 7.653], [7.065, 2.364, 8.742], [13.068, 5.093, 5.07], [4.807, 6.628, 12.053], [9.023, 3.805, 6.279], [1.794, 8.031, 10.528], [8.639, 0.698, 11.583], [4.877, 9.132, 4.159], [4.799, 9.441, 9.92], [0.059, 1.97, 9.027], [0.939, 7.274, 2.591], [3.978, 12.088, 1.137], [2.654, 11.548, 10.876], [11.214, 8.147, 9.086], [5.465, 0.6, 11.099], [2.101, 11.043, 3.748], [11.139, 0.853, 2.178], [7.66, 8.23, 10.728], [12.198, 11.26, 3.303], [8.465, 1.482, 4.27], [10.539, 10.877, 7.08], [7.502, 11.646, 9.415], [0.756, 13.286, 1.296], [11.431, 5.976, 13.333], [2.63, 9.146, 13.448], [6.41, 1.247, 1.459], [6.952, 9.213, 7.014], [2.133, 2.933, 6.307], [2.889, 6.418, 5.324], [0.417, 10.115, 8.138], [3.515, 2.292, 9.156], [6.672, 3.74, 11.946], [8.498, 9.075, 4.196], [10.523, 2.243, 9.037], [1.992, 4.194, 2.777], [1.853, 5.647, 13.081], [6.284, 6.317, 4.888], [4.354, 6.563, 1.889], [12.262, 8.302, 5.699], [3.449, 0.796, 3.448], [13.222, 10.621, 11.846], [6.447, 12.325, 3.656], [5.642, 6.152, 8.726], [6.705, 11.139, 12.519]], "Si": [[7.076, 1.977, 10.867], [5.668, 7.557, 10.331], [1.881, 1.66, 7.981], [4.479, 7.045, 3.989], [2.441, 12.701, 2.457], [1.678, 9.845, 11.671], [7.098, 12.755, 11.194], [5.105, 13.39, 2.414], [12.787, 13.238, 2.831], [2.807, 7.383, 12.271], [11.995, 9.4, 7.529], [1.284, 5.755, 4.042], [6.672, 8.422, 5.068], [2.315, 5.948, 1.622], [8.89, 3.384, 8.372], [6.69, 10.126, 10.644]]}}, "structure_relaxed_by_dft": {"cubic_cell_side_angstrom": 13.499, "positions_angstrom": {"As": [[0.466, 11.821, 4.883], [11.896, 0.867, 5.891], [9.643, 3.044, 0.191], [3.821, 3.883, 8.454], [11.795, 4.362, 0.019], [8.942, 4.442, 2.143], [0.688, 0.847, 4.991], [8.846, 5.585, 6.556], [0.285, 6.196, 7.65], [9.861, 8.402, 5.511], [10.114, 7.253, 0.358], [11.13, 5.694, 2.043], [11.762, 2.86, 7.452], [7.893, 6.03, 0.491], [10.715, 2.255, 4.083], [10.754, 5.766, 8.216], [12.744, 12.717, 9.008], [8.443, 5.355, 8.987], [8.645, 13.402, 2.096], [8.475, 4.539, 12.095], [2.421, 5.888, 9.015], [13.32, 12.825, 11.547]], "S": [[1.367, 13.3, 8.311], [6.836, 2.033, 8.767], [0.161, 4.922, 5.762], [4.168, 6.921, 11.918], [8.717, 3.323, 6.185], [1.07, 8.371, 10.852], [8.609, 0.677, 11.495], [5.168, 8.934, 4.046], [4.388, 10.153, 10.357], [13.379, 2.929, 9.07], [1.12, 7.328, 3.156], [4.298, 12.098, 1.025], [1.886, 11.932, 11.431], [10.776, 8.058, 8.731], [5.384, 0.279, 11.227], [2.276, 11.178, 3.678], [11.915, 1.811, 2.183], [6.905, 8.092, 10.312], [12.382, 11.985, 3.23], [9.068, 0.685, 4.163], [10.988, 10.333, 6.073], [7.456, 11.55, 9.359], [1.372, 0.32, 1.408], [11.258, 6.162, 12.221], [2.08, 9.316, 0.259], [6.889, 1.174, 1.314], [7.795, 8.71, 6.454], [2.768, 2.62, 6.884], [3.455, 5.968, 5.328], [13.294, 10.547, 8.779], [2.945, 2.566, 10.111], [6.402, 3.515, 12.033], [8.875, 8.7, 3.442], [10.29, 1.868, 8.886], [1.702, 4.143, 2.826], [1.364, 5.851, 13.338], [6.643, 6.073, 4.218], [4.208, 6.384, 1.777], [0.285, 8.202, 6.63], [4.238, 0.6, 3.586], [12.502, 10.867, 12.37], [7.162, 11.92, 2.988], [4.08, 7.282, 8.356], [7.114, 10.972, 12.524]], "Si": [[6.84, 1.789, 10.907], [4.746, 8.069, 10.22], [1.659, 1.891, 8.544], [4.699, 6.839, 3.808], [2.928, 12.813, 2.48], [0.986, 10.132, 12.1], [7.192, 12.634, 11.194], [5.651, 13.224, 2.239], [13.304, 0.365, 2.867], [2.224, 7.621, 12.466], [12.115, 9.242, 7.54], [1.578, 5.62, 4.367], [7.092, 8.156, 4.518], [2.104, 5.98, 1.811], [8.63, 3.071, 8.305], [6.512, 10.141, 10.633]]}}, "run_times": ["a learned potential's quench at 0.5 K/ps in LAMMPS, 4 melts to a run, 4 runs (400 atoms): 6,950 to 7,787 s each on 4 vCPUs (AMD EPYC).", "a learned potential's quench of 6 small cells in LAMMPS (78 atoms): 305 s on 4 vCPUs (AMD EPYC).", "r²SCAN-D3 relaxation, 6 runs (77 to 82 atoms): 52 to 252 s each on 16 vCPUs (AMD EPYC).", "r²SCAN-D3 single point, 6 runs (77 to 82 atoms): 6 to 16 s each on 16 vCPUs (AMD EPYC, Intel Xeon).", "HSE06 single point, 6 runs (77 to 82 atoms): 18 to 36 s each on 16 vCPUs (AMD EPYC)."]}